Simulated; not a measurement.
{"title": "Diffusion of F through HfN, as an interstitial", "series": ["F in conducting nitrides, between the sites", "Light impurities in HfN, between the sites"], "method": "Plane-wave PAW DFT in VASP 6.6.1, in a neutral periodic cell of the ideal crystal, of fixed size, with no spin–orbit coupling. The supercells have no spin, though PBEsol tested the guest's main structures for a moment. The learned potentials PET-OMat-S 1.0 and PET-MAD-S 1.6 proposed structures and shaped the optimiser's steps, and give none of the values. r²SCAN relaxed them with quicker settings: a coarse 2×2×2 k-mesh, a smearing of 0.2 eV, a cutoff of 400 eV, and softer PAW datasets, some with fewer semicore shells. Those also gave the guest's force constants, by central differences with the host held still. Its final energies are single points at 500 eV, with the recommended or harder datasets, on a 6×6×6 mesh in the coarse mesh's density (Harris's energy), extrapolated from a smearing of 0.1 eV to none. For those each structure was given any symmetry that it had within 0.1 Å, and stretched to those datasets' lattice, which was relaxed at 800 eV. r²SCAN+rVV10, PBEsol and RPBE gave single points at those structures on the coarse mesh, stretched to each one's own lattice (for r²SCAN+rVV10 only to first order, by the pressure), and take r²SCAN's correction for the mesh and its force constants. Each relaxed its own gases and elements.", "search": "Between them the potentials found 12 forms and tried 67 paths. r²SCAN's runs on those that could matter numbered 4 for single points, 1 for relaxations and 1 for searches for saddles. Each new saddle that converged was followed down to its ends. Twenty random cases were searched again, harder and from another seed but with the same potentials. They gave no path that was over 0.02 eV (1%) lower. The guest may push out a host atom that stays near, but the crystal has no other defect. In a real film, grain boundaries are often much faster than the lattice.", "definitions": "A migration barrier is the highest saddle of the lowest path found on which the guest can travel without end in those directions, over its lowest form. Directions are on the conventional cell's three axes. The diffusivity is a lone interstitial's, from harmonic transition-state theory for each hop found, summed over the crystal's network of them. It counts only the guest's own vibrations, and leaves out the host's, tunnelling, recrossing, expansion, melting and changes of phase. The theory fails where a barrier is under a few kT, and an error of 0.1 eV is 0.75 decades at 400 °C. The activation energy and D₀ are those of the tangent to ln D against 1/kT. The permeability is the interstitials' steady flux times a film's thickness, with 1 bar of each named gas on one side and no guest on the other. It assumes a dilute solution, surfaces in equilibrium with the gases, and that no compound of the guest forms, so under a reactive gas it's only a coefficient, to be scaled down to the guest's real activity. A relaxation volume is the defect's swelling of the crystal at a fixed shape: the rise in the cell's pressure times its volume, over the bulk modulus for an even scaling of the perfect crystal. A free crystal's can differ much where the crystal is anisotropic or its atoms shift under pressure, and a small one even in sign. The strain energy is roughly what the even swelling would release, and hasn't been taken off.", "known_errors": "We found no sound measurement for this sort of guest and host, so these values are unchecked. In tests, a still finer mesh moved barriers by up to 0.04 eV (3%) in eight cases, harder datasets at 600 eV by up to 0.01 eV (1%) in six, and a self-consistent density by as much in five. The fine mesh's own correction can be 0.2 eV (about 10%), so the path that the coarse one chose may not be quite the lowest. The cell's size wasn't tested. Relaxation volumes come from the coarse mesh, and were up to 12% off for five interstitials, and probably about 20% for copper's vacancy, though one doubtful test gave 50%. A hop that seemed to lie well under the highest had only one single point, which can miss its top.", "host": {"name": "HfN", "structure": "rock salt", "space_group": "Fm-3m (225)", "r²SCAN lattice constants, Å": [4.522, 4.522, 4.522], "r²SCAN bulk modulus, under a uniform stretch with no relaxation, GPa": 291, "supercell": "128 sites, about 13 Å or more from their images", "formation energy, eV per atom": {"r²SCAN": -1.92, "r²SCAN+rVV10": -2.01, "PBEsol": -1.9, "RPBE": -1.49}, "r²SCAN mean Bader charges, e": {"Hf": 1.97, "N": -1.97}}, "traps": "In r²SCAN, the Hf vacancy binds this guest by 1.59 eV. In r²SCAN, the N vacancy binds this guest by 2.20 eV. With vacancies in equilibrium, r²SCAN has at most about 10^-2 of the guests as interstitials at 400 °C. So a measured diffusivity would be that much lower, unless the guest moves faster with vacancies, which wasn't calculated. Such traps lower the effective diffusivity, but not the steady permeation by interstitials.", "values": {"migration barrier in all three dimensions, eV": {"static": {"r²SCAN": 1.86, "r²SCAN+rVV10": 1.93, "PBEsol": 1.94, "RPBE": 1.61}, "with zero-point energies": {"r²SCAN": 1.83, "r²SCAN+rVV10": 1.9, "PBEsol": 1.91, "RPBE": 1.58}}, "agreement": "r²SCAN, r²SCAN+rVV10, PBEsol and RPBE put the lowest static barrier from 1.61 to 1.94 eV, a spread of 18% of r²SCAN's value.", "diffusivity": {"log₁₀ D, with D in m²/s": {"100 °C": {"r²SCAN": -31.2, "r²SCAN+rVV10": -32.2, "PBEsol": -32.3, "RPBE": -27.8}, "400 °C": {"r²SCAN": -20.1, "r²SCAN+rVV10": -20.6, "PBEsol": -20.6, "RPBE": -18.1}, "800 °C": {"r²SCAN": -14.9, "r²SCAN+rVV10": -15.2, "PBEsol": -15.2, "RPBE": -13.7}}, "activation energy at 400 °C, eV": {"r²SCAN": 1.86, "r²SCAN+rVV10": 1.93, "PBEsol": 1.94, "RPBE": 1.6}, "log₁₀ D₀ at 400 °C, with D₀ in m²/s": {"r²SCAN": -6.1, "r²SCAN+rVV10": -6.1, "PBEsol": -6.1, "RPBE": -6.1}}, "log₁₀ of the permeability, in atoms m⁻¹ s⁻¹": {"under F₂": {"100 °C": {"r²SCAN": -9.1, "r²SCAN+rVV10": -9.3, "PBEsol": -17.1, "RPBE": -14.6}, "400 °C": {"r²SCAN": 2.9, "r²SCAN+rVV10": 2.8, "PBEsol": -1.5, "RPBE": -0.1}, "800 °C": {"r²SCAN": 8.5, "r²SCAN+rVV10": 8.5, "PBEsol": 5.7, "RPBE": 6.6}}, "under HF and H₂": {"100 °C": {"r²SCAN": -46.5, "r²SCAN+rVV10": -46.7, "PBEsol": -54.3, "RPBE": -50.3}, "400 °C": {"r²SCAN": -18.0, "r²SCAN+rVV10": -18.1, "PBEsol": -22.3, "RPBE": -20.1}, "800 °C": {"r²SCAN": -4.7, "r²SCAN+rVV10": -4.7, "PBEsol": -7.4, "RPBE": -6.0}}}}, "the lowest form, in r²SCAN": {"form": "The guest lies 1.95 Å from the nearest site, which is one of N.", "guest's nearest atoms' distances, Å": {"Hf": [2.07, 2.07, 2.07, 2.07], "N": [2.2, 2.2, 2.2, 2.2]}, "guest's Bader charge, e": -0.8, "guest's Bader volume, Å³": 6.8, "quanta of the guest's vibrations, meV": [71, 71, 71], "relaxation volume, Å³": 11.0, "strain energy of the fixed cell, eV": 0.07, "atoms around the guest (x y z from it, Å)": "Hf -1.19 -1.19 1.19; Hf -1.19 1.19 -1.19; Hf 1.19 -1.19 -1.19; Hf 1.19 1.19 1.19; N -1.27 -1.27 -1.27; N -1.27 1.27 1.27; N 1.27 -1.27 1.27; N 1.27 1.27 -1.27"}, "the highest saddle for travel in all three dimensions, in r²SCAN": {"on a hop in which": "the guest moves 2.26 Å", "form": "The guest lies 1.59 Å from the nearest site, which is one of N.", "guest's nearest atoms' distances, Å": {"Hf": [1.94, 1.94], "N": [2.09, 2.09]}, "guest's Bader charge, e": -0.8, "guest's Bader volume, Å³": 7.8, "quanta of the guest's vibrations across the path, meV": [68, 88], "relaxation volume, Å³": 15.0, "strain energy of the fixed cell, eV": 0.14, "atoms around the guest (x y z from it, Å)": "Hf 0.00 -1.37 -1.37; Hf 0.00 1.37 1.37; N 0.00 -1.48 1.48; N 0.00 1.48 -1.48; N -2.22 -1.12 -1.12; N -2.22 1.12 1.12; N 2.22 -1.12 -1.12; N 2.22 1.12 1.12; Hf -2.21 -1.16 1.16; Hf 2.21 -1.16 1.16; Hf -2.21 1.16 -1.16; Hf 2.21 1.16 -1.16"}, "path": {"about": "These hops can be repeated without end, with any steps between forms that differ by under 0.35 Å, which are taken to have no barrier and aren't listed. Energies here are r²SCAN's with the quicker settings, which can be 0.1 eV or more off, over form A, which is the lowest. A form with no energy wasn't fully relaxed in DFT, and its shape may be a learned potential's.", "forms": {"A": {"energy, eV": 0.0, "form": "The guest lies 1.95 Å from the nearest site, which is one of N.", "guest's nearest atoms' distances, Å": {"Hf": [2.07, 2.07, 2.07, 2.07], "N": [2.2, 2.2, 2.2, 2.2]}}}, "hops": [{"from": "A", "to": "A", "in which": "the guest moves 2.26 Å", "top, eV": 1.89}]}, "run_times": ["a perfect crystal, relaxed in r²SCAN in VASP, 3 runs (2 atoms): 105 to 262 s each on 32 vCPUs (AMD EPYC, Intel Xeon).", "a perfect crystal, relaxed in PBEsol in VASP, 2 runs (2 atoms): 87 to 167 s each on 32 vCPUs (AMD EPYC).", "a perfect crystal, relaxed in RPBE in VASP, 2 runs (2 atoms): 69 to 115 s each on 32 vCPUs (AMD EPYC).", "a perfect crystal, relaxed in r²SCAN+rVV10 in VASP, 2 runs (2 atoms): 176 to 200 s each on 32 vCPUs (AMD EPYC).", "a reference gas, relaxed in r²SCAN in VASP, with its vibrations, 4 runs (2 atoms): 197 to 355 s each on 16 vCPUs (AMD EPYC, Intel Xeon).", "a reference gas, relaxed in PBEsol in VASP, with its vibrations, 4 runs (2 atoms): 131 to 195 s each on 16 vCPUs (AMD EPYC, Intel Xeon).", "a reference gas, relaxed in RPBE in VASP, with its vibrations, 4 runs (2 atoms): 90 to 185 s each on 16 vCPUs (AMD EPYC).", "a reference gas, relaxed in r²SCAN+rVV10 in VASP, with its vibrations, 4 runs (2 atoms): 550 to 1,448 s each on 16 vCPUs (AMD EPYC).", "single points in r²SCAN and r²SCAN+rVV10 in VASP, with Bader charges by critic2, and r²SCAN's levels on the fine mesh, 3 runs (128 to 129 atoms): 4,753 to 8,987 s each on 32 vCPUs (AMD EPYC, Intel Xeon).", "a PBEsol single point in VASP, on the coarse mesh, 3 runs (128 to 129 atoms): 784 to 2,064 s each on 16 vCPUs (AMD EPYC, Intel Xeon).", "a RPBE single point in VASP, on the coarse mesh, 3 runs (128 to 129 atoms): 1,927 to 2,287 s each on 16 vCPUs (AMD EPYC).", "a search for forms and paths with the learned potential PET-OMat-S 1.0, which only proposes structures (129 atoms): 710 s on 8 vCPUs (AMD EPYC).", "a search for forms and paths with the learned potential PET-MAD-S 1.6, which only proposes structures (129 atoms): 702 s on 8 vCPUs (AMD EPYC).", "the choice of the next runs, with any further paths from the learned potential PET-OMat-S 1.0, 4 runs: 1 to 3 s each on 4 vCPUs (AMD EPYC, Intel Xeon).", "a r²SCAN single point in VASP, to screen a proposed structure, 4 runs (129 atoms): 1,167 to 1,460 s each on 16 vCPUs (AMD EPYC, Intel Xeon).", "a r²SCAN relaxation in VASP, with the guest's force constants (129 atoms): 2,164 s on 32 vCPUs (AMD EPYC).", "a r²SCAN search for a saddle in VASP, with the guest's force constants and a descent to its ends (129 atoms): 5,039 s on 32 vCPUs (AMD EPYC).", "PBEsol single points in VASP, with and without spin, 2 runs (129 atoms): 1,954 to 2,054 s each on 16 vCPUs (AMD EPYC, Intel Xeon)."]}